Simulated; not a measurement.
{"material": "R-3m PtCoO₂(0001) on P6₃/mmc CuAlO₂(11-20)", "family": "metals on semiconductors and insulators", "design": {"substrate": "CuAlO2 P6_3/mmc", "film": "PtCoO2", "fit": 1}, "method": "One abrupt interface between two stoichiometric slabs in vacuum, at 0 K, with the film strained to the substrate. Indices are on the axes of each space group's standard setting. Each crystal was relaxed beforehand in r²SCAN+rVV10 in VASP. The learned potential PET-MAD ranked its faces and endings, and with D3 chose the arrangement, and but for magnetic metals and some other magnets set the film's thinning and inner displacements and each slab's far face, which DFT holds as they are. r²SCAN+rVV10 in our DFT code (PAW, 480 eV, dipole correction) relaxed up to 6 Å on each side of the interface, and the same atoms of each slab alone, for up to three pairs of endings. The values are those of the pair with the highest work of separation less the cost of its two cuts, which is the potential's less what the bare slabs gain in DFT. Band edges are those of the unstrained bulk crystals in HSE06, plus any spin–orbit shift from r²SCAN in VASP, lined up by the atoms' potentials in each slab's middle, and followed to the interface along any field there.", "check_against_measurements": {"summary": "The barriers were compared with published measurements on 249 pairs, whatever face was measured and with a pair's two barriers related by its measured gap, and were 0.45 eV off for electrons and 0.53 for holes (root mean square), with the largest misses on wide gaps. Their differences between two substrates under one metal beat predicting none, though for electrons only narrowly without the gaps of over 5 eV, but those between two metals on one substrate didn't: they were 0.44 eV off against 0.38, though 70% of those measured at 0.2 eV or more had the right sign. The works were compared with those of 62 pairs, mostly from liquid drops on ceramics or glass and then raised by 28% (the median by which the solid metals' calculated surface energies exceed their liquids' measured surface tensions), and were 0.76 J/m² too high on average, most of all on nitrides, SiC and diamond, and their differences were worse than predicting none (1.04 against 0.54 J/m²). The dipole is unchecked. Where two metals' barriers were calculated to differ by 0.65 eV or more, the measured difference was typically a third of that, so a ranking of metals is the calculation's, and may not hold in real contacts. The 25 electron barriers that were calculated at 0.6 eV or less, with 1.5 eV or more for holes, were 0.5 eV too low on average. About a fifth of the library was added after this comparison: most of its magnets, ordered alloys and semimetals, every crystal of over 24 atoms, and those with Pr, Nd or a noble gas. Eleven electron barriers with those metals, seven of them Cr's, were then 0.77 eV off, or 0.43 without Cr on BN, which was 2.2 eV too low. Three more were stopped unfinished.", "properties": {"electron barrier": {"bar": "missed, with an error in a change of substrate of 0.63 eV, against a bar of 0.40 and 1.31 for predicting no change", "least_change_taken_as_resolved": "0.65 eV"}, "hole barrier": {"bar": "missed, with an error in a change of substrate of 0.80 eV, against a bar of 0.40 and 1.71 for predicting no change", "least_change_taken_as_resolved": "0.8 eV"}}, "failed": {"a barrier's change between two metals on one substrate": "an error of 0.44 eV, against a bar of 0.40 and 0.38 for predicting no change", "work of separation": "an error in a change of 1.04 J/m², against a bar of 0.45 and 0.54 for predicting no change"}}, "known_limit": "Against measurements of liquid metals on crystals with a gap, this method's works of separation did worse than predicting no change. They are those of ideal, clean faces, and can be many times the measured ones, above all on diamond, SiC and nitrides.", "warnings": ["Nothing tests how far the two crystals would react in time, or whether this interface could be grown. Other faces, endings or oxygen contents can give very different values."], "substrate": {"formula": "CuAlO2", "space_group": "P6_3/mmc", "lattice_lengths_A": [2.834, 2.834, 11.297], "face": "(11-20)", "cells_in_the_ending": 1, "outer_planes_before_relaxing": "Cu₂Al₂O₄, Cu₂Al₂O₄ at 1.4 Å, Cu₂Al₂O₄ at 2.8 Å", "on_the_relaxed_bare_face": "each element's outermost atom lies at a depth of 0.0 Å for O, 0.1 Å for Cu and 0.3 Å for Al", "hse06_gap_eV": 3.5, "r2scan_rvv10_gap_without_spin_orbit_coupling_eV": 2.26, "spin_orbit_coupling_included": true, "bare_ionisation_energy_eV": 5.6, "bare_electron_affinity_eV": 2.09}, "film": {"formula": "PtCoO2", "space_group": "R-3m", "lattice_lengths_A": [2.815, 2.815, 17.819], "face": "(0001)", "cells_in_the_ending": 1, "outer_planes_before_relaxing": "Pt, O at 2.0 Å, Co at 3.0 Å", "on_the_relaxed_bare_face": "each element's outermost atom lies at a depth of 0.0 Å for Pt, 2.0 Å for O and 3.0 Å for Co", "note": "The lattice lengths are the unstrained crystal's, and the bare levels the strained film's.", "bare_work_function_eV": 5.23}, "fit": "8 cells of PtCoO₂(0001) on 1 of CuAlO₂(11-20), with [10-10] along [1-100], in 55.4 Å² and 168 atoms; the film is strained by +0.6% and +0.3% in the plane and +0.0% along its normal", "values": {"electron_barrier_eV": 1.81, "hole_barrier_eV": 1.69, "work_of_separation_J_per_m2": 2.68, "shortest_distance_across_A": 2.11, "interface_dipole_eV": 1.32}, "standard_errors": {}, "definitions": {"electron_barrier_eV": "The substrate's conduction edge less the Fermi level.", "hole_barrier_eV": "The Fermi level less the substrate's valence edge.", "work_of_separation_J_per_m2": "The energy to part the interface into two relaxed slabs, with the film still strained.", "shortest_distance_across_A": "The shortest distance between an atom of the substrate and one of the film.", "interface_dipole_eV": "How far joining raises the film's levels against the substrate's, from where a common vacuum level puts them."}, "search": ["the learned potential PET-MAD, with D3's dispersion, relaxed 32 placings of 2 pairs of endings, and has a work of separation of 2.61 J/m² for this one", "CuAlO₂ ends, before relaxing and in one cell of its face, in Cu₂Al₂O₄, Cu₂Al₂O₄ at 1.4 Å, Cu₂Al₂O₄ at 2.8 Å", "PtCoO₂ ends, before relaxing and in one cell of its face, in Pt, O at 2.0 Å, Co at 3.0 Å"], "other_endings": ["in the same DFT with PtCoO₂ ending in O, Co at 1.0 Å, O at 1.9 Å, which ranks 1.03 J/m² behind: electron barrier 2.64 eV, hole barrier 0.87 eV, dipole +3.17 eV and work of separation 1.72 J/m², with a bare work function of 7.90 eV for PtCoO₂ and O–Al nearest across (its joined cell's furthest atom, of O, moved 0.28 Å)"], "bonding": "shortest distance across 2.11 Å (Pt–O, the film's atom first); contacts within 1.17 times their covalent radii and 0.7 Å of both atoms' shortest: Pt–O 7.2 per nm² at 2.11–2.18 Å, Pt–Cu 9.0 per nm² at 2.37–2.99 Å, Pt–Al 10.8 per nm² at 2.49–2.77 Å", "structure": {"cell_A": [[4.908, 0.0, 0.0], [0.0, 11.297, 0.0], [0.0, 0.0, 43.2]], "symbols": "Cu Cu Al Al O O O O Cu Cu Al Al O O O O Cu Cu Al Al O O O O Cu Cu Al Al O O O O Cu Cu Al Al O O O O Cu Cu Al Al O O O O Cu Cu Al Al O O O O Cu Cu Al Al O O O O Cu Cu Al Al O O O O Cu Cu Al Al O O O O Cu Cu Al Al O O O O Cu Cu Al Al O O O O Cu Cu Al Al O O O O O Co O Pt O Co O Pt O Co O Pt O Co O Pt O Co O Pt O Co O Pt O Co O Pt O Co O Pt O Co O Pt O Co O Pt O Co O Pt O Co O Pt O Co O Pt O Co O Pt O Co O Pt O Co O Pt", "substrate_atoms": 104, "positions_from_the_learned_potential_A": [[3.48, 2.82, 7.24], [1.43, 8.47, 7.24], [0.0, 11.29, 7.43], [0.0, 5.64, 7.43], [3.46, 0.96, 7.17], [1.45, 10.33, 7.18], [1.45, 6.6, 7.17], [3.46, 4.68, 7.17], [0.85, 2.82, 8.71], [4.05, 8.47, 8.71], [2.45, 11.3, 8.51], [2.45, 5.65, 8.51], [0.88, 0.99, 8.66], [4.03, 10.31, 8.66], [4.03, 6.63, 8.66], [0.87, 4.66, 8.66], [3.29, 2.82, 10.05], [1.62, 8.47, 10.05], [4.91, 11.3, 10.1], [4.91, 5.65, 10.1], [3.29, 0.96, 10.04], [1.62, 10.34, 10.04], [1.62, 6.61, 10.04], [3.28, 4.69, 10.04], [0.82, 2.82, 11.49], [4.09, 8.47, 11.49], [2.45, 0.0, 11.45], [2.45, 5.65, 11.45], [0.82, 0.97, 11.49], [4.09, 10.33, 11.49], [4.09, 6.62, 11.49], [0.82, 4.68, 11.49], [3.27, 2.82, 12.9], [1.64, 8.47, 12.9], [4.91, 0.0, 12.9], [4.91, 5.65, 12.9], [3.27, 0.96, 12.9], [1.64, 10.33, 12.9], [1.64, 6.61, 12.9], [3.27, 4.69, 12.9], [0.82, 2.82, 14.31], [4.09, 8.47, 14.31], [2.45, 0.0, 14.31], [2.45, 5.65, 14.31], [0.82, 0.96, 14.31], [4.09, 10.33, 14.31], [4.09, 6.61, 14.31], [0.82, 4.69, 14.31], [3.27, 2.82, 15.73], [1.64, 8.47, 15.73], [4.91, 0.0, 15.73], [4.91, 5.65, 15.73], [3.27, 0.96, 15.73], [1.64, 10.33, 15.73], [1.64, 6.61, 15.73], [3.27, 4.69, 15.73], [0.82, 2.82, 17.15], [4.09, 8.47, 17.15], [2.45, 0.0, 17.15], [2.45, 5.65, 17.15], [0.82, 0.96, 17.15], [4.09, 10.33, 17.15], [4.09, 6.61, 17.15], [0.82, 4.69, 17.15], [3.27, 2.82, 18.56], [1.64, 8.47, 18.56], [4.91, 0.0, 18.56], [4.91, 5.65, 18.56], [3.27, 0.96, 18.56], [1.64, 10.33, 18.56], [1.64, 6.61, 18.56], [3.27, 4.69, 18.56], [0.82, 2.82, 19.98], [4.09, 8.47, 19.99], [2.45, 0.0, 19.99], [2.45, 5.65, 19.99], [0.82, 0.96, 19.98], [4.09, 10.33, 19.98], [4.09, 6.62, 19.99], [0.82, 4.68, 19.98], [3.27, 2.83, 21.4], [1.63, 8.47, 21.39], [4.9, 11.28, 21.39], [4.91, 5.67, 21.39], [3.28, 0.96, 21.41], [1.64, 10.33, 21.4], [1.64, 6.62, 21.4], [3.28, 4.69, 21.41], [0.84, 2.83, 22.87], [4.08, 8.48, 23.04], [2.46, 11.26, 22.85], [2.46, 5.69, 22.85], [0.85, 0.98, 22.77], [4.08, 10.33, 22.85], [4.08, 6.62, 22.85], [0.85, 4.67, 22.77], [3.18, 2.83, 24.02], [1.67, 8.47, 24.07], [0.04, 0.12, 24.17], [0.04, 5.54, 24.17], [3.32, 0.95, 24.18], [1.48, 10.3, 24.16], [1.48, 6.65, 24.16], [3.31, 4.7, 24.18], [2.74, 9.89, 36.03], [3.56, 8.48, 35.17], [4.38, 7.07, 34.17], [4.37, 7.06, 32.2], [4.37, 7.08, 30.17], [2.74, 9.88, 29.2], [3.57, 8.48, 28.22], [3.66, 8.48, 26.07], [2.74, 1.42, 36.03], [3.56, 0.01, 35.17], [4.38, 9.89, 34.17], [4.37, 9.89, 32.2], [4.37, 9.88, 30.17], [2.73, 1.4, 29.28], [3.55, 0.01, 28.25], [3.43, 0.23, 26.24], [0.28, 0.01, 36.03], [1.1, 9.89, 35.17], [1.92, 8.48, 34.17], [1.92, 8.48, 32.2], [1.92, 8.48, 30.17], [0.28, 0.0, 29.23], [1.1, 9.89, 28.23], [1.21, 10.0, 26.23], [2.74, 4.24, 36.03], [3.56, 2.83, 35.17], [4.38, 1.42, 34.17], [4.37, 1.42, 32.2], [4.38, 1.39, 30.22], [2.73, 4.25, 29.28], [3.55, 2.83, 28.39], [3.45, 2.83, 26.39], [0.28, 2.83, 36.03], [1.1, 1.42, 35.17], [1.92, 0.01, 34.17], [1.92, 0.0, 32.2], [1.91, 11.27, 30.19], [0.29, 2.83, 29.3], [1.1, 1.43, 28.37], [0.95, 1.5, 26.16], [2.74, 7.07, 36.03], [3.56, 5.65, 35.17], [4.38, 4.24, 34.17], [4.37, 4.24, 32.2], [4.38, 4.27, 30.22], [2.74, 7.08, 29.2], [3.55, 5.65, 28.25], [3.44, 5.43, 26.24], [0.28, 5.65, 36.03], [1.1, 4.24, 35.17], [1.92, 2.83, 34.17], [1.92, 2.83, 32.2], [1.93, 2.83, 30.23], [0.28, 5.66, 29.23], [1.1, 4.22, 28.37], [0.95, 4.15, 26.16], [0.28, 8.48, 36.03], [1.1, 7.07, 35.17], [1.92, 5.65, 34.17], [1.92, 5.65, 32.2], [1.91, 5.68, 30.19], [0.28, 8.48, 29.19], [1.1, 7.06, 28.23], [1.21, 6.95, 26.23]], "relaxed_positions_A": [[3.48, 2.82, 7.24], [1.43, 8.47, 7.24], [0.0, 11.29, 7.43], [0.0, 5.64, 7.43], [3.46, 0.96, 7.17], [1.45, 10.33, 7.18], [1.45, 6.6, 7.17], [3.46, 4.68, 7.17], [0.85, 2.82, 8.71], [4.05, 8.47, 8.71], [2.45, 11.3, 8.51], [2.45, 5.65, 8.51], [0.88, 0.99, 8.66], [4.03, 10.31, 8.66], [4.03, 6.63, 8.66], [0.87, 4.66, 8.66], [3.29, 2.82, 10.05], [1.62, 8.47, 10.05], [4.91, 11.3, 10.1], [4.91, 5.65, 10.1], [3.29, 0.96, 10.04], [1.62, 10.34, 10.04], [1.62, 6.61, 10.04], [3.28, 4.69, 10.04], [0.82, 2.82, 11.49], [4.09, 8.47, 11.49], [2.45, 0.0, 11.45], [2.45, 5.65, 11.45], [0.82, 0.97, 11.49], [4.09, 10.33, 11.49], [4.09, 6.62, 11.49], [0.82, 4.68, 11.49], [3.27, 2.82, 12.9], [1.64, 8.47, 12.9], [4.91, 0.0, 12.9], [4.91, 5.65, 12.9], [3.27, 0.96, 12.9], [1.64, 10.33, 12.9], [1.64, 6.61, 12.9], [3.27, 4.69, 12.9], [0.82, 2.82, 14.31], [4.09, 8.47, 14.31], [2.45, 0.0, 14.31], [2.45, 5.65, 14.31], [0.82, 0.96, 14.31], [4.09, 10.33, 14.31], [4.09, 6.61, 14.31], [0.82, 4.69, 14.31], [3.27, 2.82, 15.73], [1.64, 8.47, 15.73], [4.91, 0.0, 15.73], [4.91, 5.65, 15.73], [3.27, 0.96, 15.73], [1.64, 10.33, 15.73], [1.64, 6.61, 15.73], [3.27, 4.69, 15.73], [0.82, 2.82, 17.15], [4.09, 8.47, 17.15], [2.45, 0.0, 17.15], [2.45, 5.65, 17.15], [0.82, 0.96, 17.15], [4.09, 10.33, 17.15], [4.09, 6.61, 17.15], [0.82, 4.69, 17.15], [3.27, 2.82, 18.56], [1.64, 8.47, 18.56], [4.91, 0.0, 18.56], [4.91, 5.65, 18.56], [3.27, 0.96, 18.56], [1.64, 10.33, 18.56], [1.64, 6.61, 18.56], [3.27, 4.69, 18.56], [0.82, 2.82, 19.97], [4.09, 8.47, 19.98], [2.45, 0.0, 19.99], [2.45, 5.65, 19.99], [0.82, 0.96, 19.97], [4.09, 10.33, 19.98], [4.09, 6.62, 19.98], [0.82, 4.68, 19.97], [3.29, 2.82, 21.4], [1.65, 8.47, 21.39], [4.91, 11.27, 21.39], [4.91, 5.67, 21.39], [3.29, 0.96, 21.41], [1.65, 10.32, 21.4], [1.65, 6.62, 21.4], [3.29, 4.69, 21.41], [0.87, 2.83, 22.78], [4.08, 8.47, 23.1], [2.47, 11.25, 22.86], [2.47, 5.7, 22.86], [0.87, 0.98, 22.73], [4.09, 10.35, 22.86], [4.09, 6.6, 22.86], [0.87, 4.67, 22.73], [3.19, 2.83, 24.05], [1.63, 8.47, 24.05], [0.08, 0.19, 24.18], [0.08, 5.46, 24.18], [3.3, 0.95, 24.2], [1.48, 10.3, 24.16], [1.48, 6.65, 24.16], [3.3, 4.7, 24.2], [2.72, 9.89, 36.05], [3.54, 8.48, 35.18], [4.36, 7.07, 34.19], [4.35, 7.07, 32.22], [4.34, 7.08, 30.19], [2.71, 9.87, 29.21], [3.54, 8.48, 28.24], [3.63, 8.48, 26.06], [2.72, 1.42, 36.05], [3.54, 0.01, 35.18], [4.36, 9.89, 34.19], [4.35, 9.89, 32.22], [4.34, 9.87, 30.19], [2.71, 1.4, 29.29], [3.52, -0.0, 28.25], [3.4, 0.22, 26.25], [0.26, 0.01, 36.05], [1.08, 9.89, 35.18], [1.9, 8.48, 34.19], [1.9, 8.48, 32.22], [1.89, 8.48, 30.19], [0.26, 0.01, 29.24], [1.07, 9.89, 28.23], [1.19, 10.0, 26.23], [2.72, 4.24, 36.05], [3.54, 2.83, 35.18], [4.36, 1.42, 34.19], [4.35, 1.42, 32.22], [4.35, 1.38, 30.23], [2.71, 4.25, 29.29], [3.53, 2.83, 28.39], [3.43, 2.83, 26.4], [0.26, 2.83, 36.05], [1.08, 1.42, 35.18], [1.9, 0.01, 34.19], [1.9, 0.0, 32.22], [1.89, 11.27, 30.21], [0.28, 2.83, 29.32], [1.09, 1.44, 28.38], [0.91, 1.47, 26.14], [2.72, 7.07, 36.05], [3.54, 5.65, 35.18], [4.36, 4.24, 34.19], [4.35, 4.24, 32.22], [4.35, 4.27, 30.23], [2.71, 7.08, 29.21], [3.52, 5.66, 28.25], [3.4, 5.43, 26.25], [0.26, 5.66, 36.05], [1.08, 4.24, 35.18], [1.9, 2.83, 34.19], [1.9, 2.83, 32.22], [1.91, 2.83, 30.25], [0.26, 5.65, 29.24], [1.09, 4.22, 28.38], [0.91, 4.18, 26.14], [0.26, 8.48, 36.05], [1.08, 7.07, 35.18], [1.9, 5.66, 34.19], [1.9, 5.65, 32.22], [1.89, 5.68, 30.21], [0.25, 8.48, 29.2], [1.07, 7.06, 28.23], [1.19, 6.95, 26.23]], "largest_force_eV_per_A": 0.028}, "run_times": ["structure search with the learned potential PET-MAD and D3 (168 atoms): 383 s on 16 vCPUs (AMD EPYC).", "r²SCAN+rVV10 potentials and edges of a bulk crystal in our DFT code (8 atoms): 6 s on 16 vCPUs (Intel Xeon).", "HSE06 band edges of a bulk crystal in our DFT code (8 atoms): 10 s on 16 vCPUs (Intel Xeon).", "r²SCAN+rVV10 relaxation of a slab in our DFT code, 5 runs (64 to 168 atoms): 97 to 871 s each on 16 vCPUs (Intel Xeon).", "r²SCAN+rVV10 single point of a slab in our DFT code, 2 runs (168 atoms): 362 to 429 s each on 60 vCPUs (AMD EPYC, Intel Xeon).", "r²SCAN+rVV10 single point of a slab in our DFT code, 3 runs (64 to 104 atoms): 164 to 277 s each on 16 vCPUs (AMD EPYC, Intel Xeon)."]}